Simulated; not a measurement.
{"material": "F-43m ZnS(100) on Pbcn Rh₂O₃(100)", "family": "junctions of semiconductors and insulators", "design": {"substrate": "Rh2O3", "film": "ZnS", "fit": 1}, "method": "One abrupt interface between two stoichiometric slabs in vacuum, at 0 K, with the film strained to the substrate. Indices are on the axes of each space group's standard setting. Each crystal was relaxed beforehand in r²SCAN+rVV10 in VASP. The learned potential PET-MAD ranked its faces and endings, and with D3 chose the arrangement, and but for magnetic metals and some other magnets set the film's thinning and inner displacements and each slab's far face, which DFT holds as they are. r²SCAN+rVV10 in our DFT code (PAW, 480 eV, dipole correction) relaxed up to 6 Å on each side of the interface, and the same atoms of each slab alone, for up to three pairs of endings. The values are those of the pair with the highest work of separation less the cost of its two cuts, which is the potential's less what the bare slabs gain in DFT. Band edges are those of the unstrained bulk crystals in HSE06, plus any spin–orbit shift from r²SCAN in VASP, lined up by the atoms' potentials in each slab's middle, and followed to the interface along any field there.", "check_against_measurements": {"summary": "The valence offsets were compared with published measurements on 103 pairs, whatever face was measured, and the conduction offsets on 40, many of them derived from measured gaps. They were 0.91 and 0.93 eV off (root mean square). Half of the valence offsets were within 0.38 eV, but 19 missed by over 1 eV, and the worst by 3.9 eV. Sorted afterwards, those with a face that is said to be made neutral by a partly filled plane, or with a warning of a field, did no better than predicting no change, and those with a gap of over 6 eV were about 1.2 eV off. The work and the dipole are unchecked. About a fifth of the library was added after this comparison: most of its magnets, ordered alloys and semimetals, every crystal of over 24 atoms, and those with Pr, Nd or a noble gas.", "properties": {"valence offset": {"bar": "missed, with a mean error in a change of 0.92 eV, against a bar of 0.35 and 1.76 for predicting no change", "least_change_taken_as_resolved": "0.95 eV"}, "conduction offset": {"bar": "missed, with a mean error in a change of 0.70 eV, against a bar of 0.35 and 1.42 for predicting no change", "least_change_taken_as_resolved": "0.95 eV"}}}, "known_limit": "Our DFT code often warns that a k-mesh, which is shifted off Γ, lacks the crystal's symmetry. For 107 bulk crystals with that warning, the HSE06 gaps were within 0.1 eV of VASP's. Its effect on the slabs is untested.", "warnings": ["Nothing tests how far the two crystals would react in time, or whether this interface could be grown. Other faces, endings or oxygen contents can give very different values."], "caution": "Some of these results are doubtful; see the notes after them.", "substrate": {"formula": "Rh2O3", "space_group": "Pbcn", "lattice_lengths_A": [7.244, 5.177, 5.38], "face": "(100)", "cells_in_the_ending": 1, "outer_planes_before_relaxing": "O₂, Rh₂ at 0.3 Å, O₂ at 1.1 Å, Rh₂ at 1.9 Å", "on_the_relaxed_bare_face": "each element's outermost atom lies at a depth of 0.0 Å for O and 0.3 Å for Rh", "hse06_gap_eV": 2.56, "r2scan_rvv10_gap_without_spin_orbit_coupling_eV": 0.99, "spin_orbit_coupling_included": true, "bare_ionisation_energy_eV": 6.06, "bare_electron_affinity_eV": 3.5}, "film": {"formula": "ZnS", "space_group": "F-43m", "lattice_lengths_A": [5.37, 5.37, 5.37], "face": "(100)", "cells_in_the_ending": 2, "outer_planes_before_relaxing": "Zn, S₂ at 1.3 Å, Zn₂ at 2.7 Å", "on_the_relaxed_bare_face": "each element's outermost atom lies at a depth of 0.0 Å for Zn and 0.2 Å for S", "note": "The lattice lengths are the unstrained crystal's, and the bare levels the strained film's.", "hse06_gap_eV": 3.4, "r2scan_rvv10_gap_without_spin_orbit_coupling_eV": 2.7, "spin_orbit_coupling_included": true, "bare_ionisation_energy_eV": 6.25, "bare_electron_affinity_eV": 2.85}, "fit": "2 cells of ZnS(100) on 1 of Rh₂O₃(100), with [001] along [010], in 27.9 Å² and 98 atoms; the film is strained by +0.2% and −3.6% in the plane and +2.2% along its normal", "values": {"valence_offset_eV": -0.42, "conduction_offset_eV": 0.42, "work_of_separation_J_per_m2": 1.99, "shortest_distance_across_A": 2.01, "interface_dipole_eV": -0.23, "alignment": "straddling (type I), with the lower conduction edge in Rh₂O₃ and the higher valence edge in Rh₂O₃"}, "standard_errors": {}, "definitions": {"valence_offset_eV": "The film's valence edge less the substrate's.", "conduction_offset_eV": "The film's conduction edge less the substrate's.", "work_of_separation_J_per_m2": "The energy to part the interface into two relaxed slabs, with the film still strained.", "shortest_distance_across_A": "The shortest distance between an atom of the substrate and one of the film.", "interface_dipole_eV": "How far joining raises the film's levels against the substrate's, from where a common vacuum level puts them."}, "search": ["the learned potential PET-MAD, with D3's dispersion, relaxed 32 placings of 2 pairs of endings, and has a work of separation of 1.97 J/m² for this one", "Rh₂O₃ ends, before relaxing and in one cell of its face, in O₂, Rh₂ at 0.3 Å, O₂ at 1.1 Å, Rh₂ at 1.9 Å", "ZnS(100) is made neutral by a partly filled outer plane, and ends, before relaxing and in 2 cells of its face, in Zn, S₂ at 1.3 Å, Zn₂ at 2.7 Å"], "other_endings": ["in the same DFT with ZnS ending in S, Zn₂ at 1.3 Å, S₂ at 2.7 Å, which ranks 0.55 J/m² behind: valence offset +0.68 eV, conduction offset +1.52 eV, dipole +2.71 eV and work of separation 1.71 J/m², with a bare ionisation energy of 8.10 eV for ZnS and Zn–O nearest across (its joined cell's furthest atom, of O, moved 1.07 Å; less sure, for a field in a slab)"], "bonding": "shortest distance across 2.01 Å (Zn–O, the film's atom first); contacts within 1.17 times their covalent radii and 0.7 Å of both atoms' shortest: Zn–O 3.6 per nm² at 2.01 Å, S–Rh 7.2 per nm² at 2.39–2.43 Å, Zn–Rh 3.6 per nm² at 2.60 Å", "structure": {"cell_A": [[5.177, 0.0, 0.0], [0.0, 5.38, 0.0], [0.0, 0.0, 56.0]], "symbols": "O O Rh Rh O O Rh Rh O O O O Rh Rh O O Rh Rh O O O O Rh Rh O O Rh Rh O O O O Rh Rh O O Rh Rh O O O O Rh Rh O O Rh Rh O O O O Rh Rh O O Rh Rh O O O O Rh Rh O O Rh Rh O O Zn S S Zn Zn S S Zn Zn S S Zn Zn S S Zn Zn S S Zn Zn S S Zn Zn S S Zn", "substrate_atoms": 70, "positions_from_the_learned_potential_A": [[0.54, 2.04, 6.66], [4.63, 4.73, 6.66], [1.22, 0.2, 6.99], [3.96, 2.89, 6.99], [2.32, 4.04, 7.66], [2.85, 1.35, 7.66], [3.86, 5.21, 8.48], [1.31, 2.52, 8.48], [4.62, 3.27, 8.84], [0.55, 0.58, 8.84], [3.13, 0.61, 10.26], [2.04, 3.3, 10.26], [3.87, 2.52, 10.59], [1.3, 5.21, 10.59], [0.26, 1.34, 11.36], [4.92, 4.03, 11.36], [1.3, 2.85, 12.13], [3.88, 0.16, 12.13], [2.04, 4.77, 12.46], [3.14, 2.08, 12.46], [0.55, 2.08, 13.89], [4.63, 4.77, 13.89], [1.29, 0.16, 14.21], [3.88, 2.85, 14.21], [2.33, 4.04, 14.98], [2.85, 1.34, 14.98], [3.88, 5.22, 15.76], [1.29, 2.53, 15.76], [4.63, 3.3, 16.08], [0.55, 0.61, 16.08], [3.14, 0.61, 17.51], [2.04, 3.3, 17.51], [3.88, 2.53, 17.83], [1.3, 5.22, 17.83], [0.26, 1.34, 18.6], [4.92, 4.04, 18.6], [1.3, 2.85, 19.38], [3.88, 0.16, 19.38], [2.04, 4.77, 19.7], [3.14, 2.08, 19.7], [0.55, 2.08, 21.13], [4.63, 4.77, 21.13], [1.29, 0.16, 21.45], [3.88, 2.85, 21.45], [2.33, 4.04, 22.23], [2.85, 1.34, 22.23], [3.88, 5.22, 23.0], [1.29, 2.53, 23.0], [4.63, 3.3, 23.32], [0.55, 0.61, 23.32], [3.14, 0.61, 24.75], [2.04, 3.3, 24.75], [3.88, 2.53, 25.08], [1.3, 5.22, 25.08], [0.26, 1.35, 25.85], [4.92, 4.04, 25.85], [1.3, 2.85, 26.62], [3.88, 0.17, 26.62], [2.04, 4.77, 26.95], [3.14, 2.08, 26.96], [0.57, 2.1, 28.37], [4.61, 4.79, 28.36], [1.3, 0.16, 28.71], [3.89, 2.86, 28.73], [2.32, 4.02, 29.55], [2.85, 1.34, 29.54], [3.91, 5.19, 30.26], [1.28, 2.47, 30.28], [4.64, 3.31, 30.57], [0.57, 0.59, 30.56], [2.69, 4.2, 49.34], [4.15, 0.33, 49.12], [1.22, 2.7, 49.12], [2.68, 1.51, 47.71], [0.09, 4.2, 47.69], [3.97, 2.86, 46.32], [1.41, 0.16, 46.32], [2.69, 4.2, 44.94], [0.1, 1.51, 44.96], [3.98, 0.16, 43.59], [1.39, 2.85, 43.59], [2.69, 1.51, 42.21], [0.1, 4.2, 42.21], [3.98, 2.85, 40.84], [1.39, 0.16, 40.84], [2.69, 4.2, 39.47], [0.1, 1.51, 39.47], [3.98, 0.16, 38.1], [1.39, 2.85, 38.1], [2.66, 1.48, 36.72], [0.12, 4.22, 36.74], [4.03, 2.83, 35.4], [1.35, 0.18, 35.31], [2.79, 4.2, 34.07], [0.08, 1.6, 33.89], [3.76, 0.29, 32.63], [1.62, 2.78, 32.63], [0.53, 4.62, 32.05]], "relaxed_positions_A": [[0.54, 2.04, 6.66], [4.63, 4.73, 6.66], [1.22, 0.2, 6.99], [3.96, 2.89, 6.99], [2.32, 4.04, 7.66], [2.85, 1.35, 7.66], [3.86, 5.21, 8.48], [1.31, 2.52, 8.48], [4.62, 3.27, 8.84], [0.55, 0.58, 8.84], [3.13, 0.61, 10.26], [2.04, 3.3, 10.26], [3.87, 2.52, 10.59], [1.3, 5.21, 10.59], [0.26, 1.34, 11.36], [4.92, 4.03, 11.36], [1.3, 2.85, 12.13], [3.88, 0.16, 12.13], [2.04, 4.77, 12.46], [3.14, 2.08, 12.46], [0.55, 2.08, 13.89], [4.63, 4.77, 13.89], [1.29, 0.16, 14.21], [3.88, 2.85, 14.21], [2.33, 4.04, 14.98], [2.85, 1.34, 14.98], [3.88, 5.22, 15.76], [1.29, 2.53, 15.76], [4.63, 3.3, 16.08], [0.55, 0.61, 16.08], [3.14, 0.61, 17.51], [2.04, 3.3, 17.51], [3.88, 2.53, 17.83], [1.3, 5.22, 17.83], [0.26, 1.34, 18.6], [4.92, 4.04, 18.6], [1.3, 2.85, 19.38], [3.88, 0.16, 19.38], [2.04, 4.77, 19.7], [3.14, 2.08, 19.7], [0.55, 2.08, 21.13], [4.63, 4.77, 21.13], [1.29, 0.16, 21.45], [3.88, 2.85, 21.45], [2.33, 4.04, 22.23], [2.85, 1.34, 22.23], [3.88, 5.22, 23.0], [1.29, 2.53, 23.0], [4.63, 3.3, 23.32], [0.55, 0.61, 23.32], [3.14, 0.61, 24.75], [2.04, 3.3, 24.75], [3.88, 2.53, 25.08], [1.3, 5.22, 25.08], [0.26, 1.35, 25.85], [4.91, 4.04, 25.84], [1.3, 2.86, 26.62], [3.88, 0.17, 26.61], [2.05, 4.77, 26.95], [3.13, 2.08, 26.96], [0.57, 2.1, 28.36], [4.61, 4.79, 28.35], [1.3, 0.15, 28.7], [3.89, 2.85, 28.72], [2.32, 4.02, 29.53], [2.86, 1.34, 29.53], [3.91, 5.19, 30.24], [1.28, 2.47, 30.26], [4.65, 3.32, 30.56], [0.56, 0.6, 30.55], [2.69, 4.19, 49.33], [4.16, 0.31, 49.11], [1.22, 2.69, 49.11], [2.69, 1.5, 47.7], [0.1, 4.19, 47.68], [3.97, 2.85, 46.31], [1.41, 0.14, 46.31], [2.69, 4.19, 44.92], [0.1, 1.5, 44.94], [3.98, 0.15, 43.57], [1.4, 2.84, 43.57], [2.69, 1.5, 42.2], [0.1, 4.19, 42.2], [3.98, 2.84, 40.83], [1.4, 0.15, 40.83], [2.69, 4.19, 39.46], [0.1, 1.5, 39.46], [3.98, 0.15, 38.09], [1.4, 2.84, 38.09], [2.67, 1.47, 36.7], [0.12, 4.21, 36.73], [4.03, 2.82, 35.39], [1.35, 0.16, 35.3], [2.8, 4.19, 34.05], [0.08, 1.58, 33.86], [3.74, 0.3, 32.61], [1.62, 2.77, 32.61], [0.52, 4.61, 32.03]], "largest_force_eV_per_A": 0.04}, "notes_on_the_results": {"warnings": ["ZnS's bare levels, and so the dipole, are those of its partly filled plane, and may be far from a real surface's. So may the line-up, where the crystals hardly bond."]}, "run_times": ["structure search with the learned potential PET-MAD and D3 (98 atoms): 149 s on 16 vCPUs (Intel Xeon).", "r²SCAN+rVV10 potentials and edges of a bulk crystal in our DFT code, 2 runs (2 to 20 atoms): 4 to 10 s each on 16 vCPUs (AMD EPYC).", "HSE06 band edges of a bulk crystal in our DFT code (20 atoms): 6 s on 60 vCPUs (AMD EPYC).", "HSE06 band edges of a bulk crystal in our DFT code (2 atoms): 9 s on 16 vCPUs (Intel Xeon).", "r²SCAN+rVV10 relaxation of a slab in our DFT code, 5 runs (28 to 98 atoms): 28 to 204 s each on 16 vCPUs (AMD EPYC).", "r²SCAN+rVV10 single point of a slab in our DFT code, 5 runs (28 to 98 atoms): 16 to 96 s each on 16 vCPUs (AMD EPYC)."]}